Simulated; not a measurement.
{"title": "Ordered monolayers of R–SH (R = undecyl) on bare Ta(110)", "method": "Plane-wave PAW DFT in VASP 6.6.1, at 0 K with no vibrations. rev-vdW-DF2 relaxed the structures, and r²SCAN+rVV10, optB88-vdW and BEEF-vdW are single points on those. The three vdW-DFs use VASP's recommended PAW datasets at 500 eV, and r²SCAN+rVV10 harder ones at 600 eV. The single points have real-space projectors, a dipole correction and on a metal a finer mesh of k-points than the relaxations. Smearing is Gaussian, of 0.15 eV on a metal and otherwise 0.03, and energies are extrapolated to none. At each density, rigid molecules with extended chains were packed from random starts, the learned potential PET-MAD-S with D3 relaxed and varied the best of those, and DFT relaxed the lowest few. The free molecule is the lowest of up to four conformers, with its chain extended.", "known_errors": "This kind of calculation missed our marks against measured monolayers, each of which was compared at its measured density, or else at the one with the lowest energy per molecule. For 33 layers the change of work function was off by 0.5 to 0.6 eV (69 to 87%, by the functional), mostly too negative, which is about as poor as guessing one value. Only 8 of those were measured from a clean face, and there rev-vdW-DF2 was off by 0.4 eV (56%). The tilts of 22 were off by 23° (109%), mostly too large. The thicknesses of 13 were off by 18%, and the densities of 18 by 19%, both mostly too small. The energies are unchecked. A second, harder search of 55 random layers found a packing over 0.1 eV lower for 3 of them, by up to 0.3 eV (16%). It moved their changes of work function, which depend strongly on the packing, by about 0.14 eV (12%) on average, and by up to 1.6 eV. Finer k-points moved 16 layers' energies by at most 0.02 eV (0.3% on average). The layer is a perfect crystal with at most three molecules in its cell, on a flat face. So small a cell can space the heads unevenly, which overstates a layer's crowding. A real layer has disordered chains, domains and pinholes, and may rebuild the face, as thiolates do on Cu, Ag and Au by binding adatoms. The search started from the stated form of the head, with acidic protons free to move, so another form may be lower. No barrier to forming the layer, or to its falling apart, was calculated. The energies leave out the entropy that a gas loses on binding, and any solvent, so they don't by themselves say which density forms. ", "face": {"name": "bare Ta(110)", "made": "The slab was cut from the bulk crystal, with 4 atomic layers. The lowest 2 are held at the bulk's places. It keeps the lattice constants of r²SCAN+rVV10, and was relaxed again in each layer's own cell."}, "molecule": {"formula": "C₁₁H₂₄S", "smiles": "SCCCCCCCCCCC", "R": "undecyl"}, "equation": "R–SH → RS* + ½ H₂", "notation": "* marks what is on the face, and a negative energy is downhill from the clean face and the gas. A tilt is from the face's normal, and the thickness runs from the clean face's highest atom to each molecule's highest, both other than H, and is averaged over the cell's molecules. The change of work function is that of the vacuum level over the face, against that under the slab.", "layers": [{"molecules_per_nm²": 5.21, "area_per_molecule_Å²": 19.2, "molecules_in_the_cell": 2, "k_points": "6×8", "energy_of_the_equation_per_molecule_eV": {"rev-vdW-DF2": -3.44, "r²SCAN+rVV10": -3.74, "optB88-vdW": -3.73, "BEEF-vdW": -2.85}, "energy_per_area_in_rev-vdW-DF2_eV_per_nm²": -17.9, "change_of_work_function_eV": {"rev-vdW-DF2": -2.5, "r²SCAN+rVV10": -2.69, "optB88-vdW": -2.46, "BEEF-vdW": -2.42}, "work_function_of_the_clean_slab_eV": {"rev-vdW-DF2": 5.06, "r²SCAN+rVV10": 5.02, "optB88-vdW": 4.99, "BEEF-vdW": 5.01}, "tilt_of_each_tail_degrees": [29, 28], "thickness_Å": 14.6, "gauche_bonds_within_the_cell's_tails": 0, "each_molecule's_bonds_to_the_face_Å": ["S–Ta 2.44, S–Ta 2.46, S–Ta 2.52", "S–Ta 2.40, S–Ta 2.47, S–Ta 2.67, S–Ta 2.70"], "packings_relaxed_with_the_potential": 80, "DFT's_other_packings_above_it_eV_per_molecule": [0.05, 0.05]}, {"molecules_per_nm²": 4.35, "area_per_molecule_Å²": 23.0, "molecules_in_the_cell": 1, "k_points": "8×10", "energy_of_the_equation_per_molecule_eV": {"rev-vdW-DF2": -3.61, "r²SCAN+rVV10": -3.89, "optB88-vdW": -3.87, "BEEF-vdW": -3.22}, "energy_per_area_in_rev-vdW-DF2_eV_per_nm²": -15.7, "change_of_work_function_eV": {"rev-vdW-DF2": -2.36, "r²SCAN+rVV10": -2.53, "optB88-vdW": -2.32, "BEEF-vdW": -2.27}, "work_function_of_the_clean_slab_eV": {"rev-vdW-DF2": 4.98, "r²SCAN+rVV10": 5.01, "optB88-vdW": 4.99, "BEEF-vdW": 5.01}, "tilt_of_each_tail_degrees": [36], "thickness_Å": 13.8, "gauche_bonds_within_the_cell's_tails": 0, "each_molecule's_bonds_to_the_face_Å": ["S–Ta 2.42, S–Ta 2.42, S–Ta 2.74, S–Ta 2.79"], "packings_relaxed_with_the_potential": 58, "DFT's_other_packings_above_it_eV_per_molecule": [0.02, 0.02]}, {"molecules_per_nm²": 3.72, "area_per_molecule_Å²": 26.8, "molecules_in_the_cell": 2, "k_points": "4×8", "energy_of_the_equation_per_molecule_eV": {"rev-vdW-DF2": -3.65, "r²SCAN+rVV10": -3.97, "optB88-vdW": -3.9, "BEEF-vdW": -3.22}, "energy_per_area_in_rev-vdW-DF2_eV_per_nm²": -13.6, "change_of_work_function_eV": {"rev-vdW-DF2": -2.08, "r²SCAN+rVV10": -2.23, "optB88-vdW": -2.05, "BEEF-vdW": -2.0}, "work_function_of_the_clean_slab_eV": {"rev-vdW-DF2": 5.06, "r²SCAN+rVV10": 5.01, "optB88-vdW": 4.99, "BEEF-vdW": 5.01}, "tilt_of_each_tail_degrees": [50, 48], "thickness_Å": 11.9, "gauche_bonds_within_the_cell's_tails": 0, "each_molecule's_bonds_to_the_face_Å": ["S–Ta 2.41, S–Ta 2.42, S–Ta 2.71, S–Ta 2.77", "S–Ta 2.42, S–Ta 2.43, S–Ta 2.70, S–Ta 2.82"], "packings_relaxed_with_the_potential": 78, "DFT's_other_packings_above_it_eV_per_molecule": [0.06, 0.06]}], "between_the_densities": {"molecules_per_nm²_with_the_lowest_energy_per_molecule": {"rev-vdW-DF2": 3.72, "r²SCAN+rVV10": 3.72, "optB88-vdW": 3.72, "BEEF-vdW": 4.35}, "one_density_is_within_0.05_eV_of_the_lowest_in_every_method": true, "energy_of_each_added_molecule_eV": {"from 3.72 to 4.35 per nm²": {"rev-vdW-DF2": -3.3, "r²SCAN+rVV10": -3.4, "optB88-vdW": -3.6, "BEEF-vdW": -3.2}, "from 4.35 to 5.21 per nm²": {"rev-vdW-DF2": -2.6, "r²SCAN+rVV10": -3.0, "optB88-vdW": -3.1, "BEEF-vdW": -1.0}}, "note": "An added molecule's energy is a small difference between two layers, which magnifies their errors several times."}, "structure_of_one_layer": {"molecules_per_nm²": 4.35, "cell_Å": [[4.754, 2.689, 0.0], [-3.803, 2.689, 0.0], [0.0, 0.0, 42.0]], "atoms_Å": ["Ta 0.95 1.34 1.00 held", "Ta 1.90 2.69 3.33 held", "Ta -1.87 1.38 5.63", "Ta -0.96 2.69 8.08", "Ta 0.00 4.03 1.00 held", "Ta 0.00 0.00 3.33 held", "Ta 0.95 1.35 5.67", "Ta 1.97 2.79 7.91", "Ta -1.90 1.34 1.00 held", "Ta -0.95 2.69 3.33 held", "Ta -0.02 4.00 5.63", "Ta -0.08 -0.10 7.90", "S 0.97 1.32 9.56", "C 1.07 1.15 11.41", "C 2.41 1.63 11.95", "C 2.59 1.25 13.42", "C 3.93 1.71 14.01", "C 4.12 1.28 15.46", "C 5.44 1.73 16.07", "C 5.63 1.28 17.52", "C 6.95 1.74 18.13", "C 7.14 1.31 19.59", "C 8.45 1.81 20.20", "C 8.64 1.39 21.65", "H 0.22 1.70 11.83", "H 0.92 0.07 11.59", "H 3.23 1.20 11.34", "H 2.49 2.73 11.81", "H 2.51 0.15 13.53", "H 1.76 1.68 14.02", "H 4.01 2.81 13.94", "H 4.76 1.31 13.39", "H 3.28 1.67 16.07", "H 4.04 0.17 15.53", "H 5.52 2.83 16.01", "H 6.28 1.34 15.45", "H 4.79 1.66 18.13", "H 5.57 0.17 17.57", "H 7.79 1.36 17.52", "H 7.01 2.85 18.07", "H 7.10 0.21 19.65", "H 6.29 1.68 20.19", "H 9.30 1.44 19.59", "H 8.48 2.92 20.12", "H 9.59 1.76 22.06", "H 7.83 1.80 22.29", "H 8.62 0.30 21.76"]}, "run_times": ["rev-vdW-DF2 relaxation of a molecule in VASP, with the learned potential PET-MAD-S choosing the steps, 2 runs (36 atoms): 299 to 651 s each on 32 vCPUs (AMD EPYC).", "single points of a molecule in VASP, in rev-vdW-DF2, optB88-vdW, BEEF-vdW (36 atoms): 422 s on 32 vCPUs (AMD EPYC).", "single points of a molecule in VASP, in r²SCAN+rVV10 (36 atoms): 440 s on 32 vCPUs (AMD EPYC).", "rev-vdW-DF2 relaxation of a molecule in VASP, with the learned potential PET-MAD-S choosing the steps (2 atoms): 160 s on 8 vCPUs (AMD EPYC).", "single points of a molecule in VASP, in rev-vdW-DF2, optB88-vdW, BEEF-vdW (2 atoms): 206 s on 8 vCPUs (AMD EPYC).", "single points of a molecule in VASP, in r²SCAN+rVV10 (2 atoms): 183 s on 8 vCPUs (AMD EPYC).", "search over packings with the learned potential PET-MAD-S and D3, 2 runs (90 to 98 atoms): 387 to 476 s each on 32 vCPUs (AMD EPYC).", "rev-vdW-DF2 relaxation in VASP, with the learned potential PET-MAD-S choosing the steps, 6 runs (90 to 98 atoms): 1,601 to 5,185 s each on 32 vCPUs (AMD EPYC, Intel Xeon).", "rev-vdW-DF2 relaxation in VASP, with the learned potential PET-MAD-S choosing the steps, 11 runs (12 to 47 atoms): 560 to 2,936 s each on 16 vCPUs (AMD EPYC, Intel Xeon).", "single points in VASP, in rev-vdW-DF2, optB88-vdW, BEEF-vdW, 4 runs (90 to 98 atoms): 2,339 to 2,979 s each on 32 vCPUs (AMD EPYC, Intel Xeon).", "single points in VASP, in rev-vdW-DF2, optB88-vdW, BEEF-vdW, 6 runs (12 to 47 atoms): 1,809 to 4,325 s each on 16 vCPUs (AMD EPYC, Intel Xeon).", "single points in VASP, in r²SCAN+rVV10, 6 runs (12 to 98 atoms): 2,548 to 7,015 s each on 32 vCPUs (AMD EPYC).", "single points in VASP, in rev-vdW-DF2, with spin, 2 runs (90 to 98 atoms): 788 to 2,245 s each on 32 vCPUs (AMD EPYC).", "search over packings with the learned potential PET-MAD-S and D3 (47 atoms): 169 s on 16 vCPUs (Intel Xeon).", "single points in VASP, in rev-vdW-DF2, with spin (47 atoms): 1,104 s on 16 vCPUs (AMD EPYC)."]}